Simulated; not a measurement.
{"property": "ideal tensile strength", "host": "KTaO3", "host_structure": "cubic perovskite", "load": "tension along [1 1 0]", "series": ["Ideal strengths of cubic perovskite KTaO3", "The ideal strength of cubic perovskite crystals in tension along [1 1 0]"], "definition": "The crystal is stretched along [1 1 0], which is z, with its atoms and the other five stresses relaxed. The x axis is along [0 0 1]. The ideal strength is the first peak of the true stress against the engineering strain, along a path that keeps the cell's periodicity and the symmetry that the load leaves. It is an upper bound for a crystal with no defects, and real ones usually fail far below it.", "method": "r²SCAN, PBEsol and RPBE each relaxed the crystal and followed its own path, in VASP 6.6.1 (a patched build), in a cell of 5 atoms with 256 k-points and Gaussian smearing of 0.07 eV. All values are from plane waves to 600 eV and the PAW datasets K_sv_GW, Ta_sv_GW and O_GW_new. Stresses were corrected for the basis's Pulay stress. An optimiser of ours relaxed whatever the load's symmetry leaves free, until what was left should change the stress by about 1% or 0.02 GPa, though a point, even the peak, can be some 6% high where the crystal is about to give way. The highest point was then nudged, within that symmetry, and relaxed again more tightly. A fall of under 2% or 0.03 GPa isn't counted as a peak. The peak is the highest calculated point, so its strain can be off by half a step, and its stress can be about 2% low. HSE06 is a single point at r²SCAN's peak, on 54 k-points. Its stress is the slope of its energy along that path, with r²SCAN's change to the finer mesh added, so it only estimates its own peak. The runs had no spin. r²SCAN's path was tested near its highest stress, and further back if it was unstable there. The test took the phonons by finite displacements (Phonopy), at the 4 wavevectors of a supercell of 20 atoms with 27 k-points, and long waves in every direction from the elastic constants under that stress. It misses instabilities at other wavevectors, and any that has healed by that strain. Wavevectors are in the conventional cell's reciprocal vectors. A long wave's stiffness isn't given where a phonon at Γ is imaginary. Gaps are those on the k-mesh. There is no spin–orbit coupling, zero-point motion or temperature.", "known_errors": "On the cases calculated so far, the main method missed its check against published measurements, most of them taken from abstracts or at second hand: the limit in tension should be at least the strength of the best whiskers, nanowires and sheets, and was 2.4 times that at the median of 31 axes. But it was over 10% below in 5, mostly fcc metals along [1 1 0], whose measurements are themselves doubtful. Over all, the order was right in 84% of the pairs whose measurements differ by over 30%. In a sample of cases, a finer k-mesh with less smearing moved most peaks by under 1%, but several metals' by up to 7%. Where a curve pauses, the mesh can also decide whether that pause counts as the first peak, and so change the value severalfold. Single points in a second code, our DFT code, on the same structures gave most peak stresses within 2%, and all over 1 GPa within 6%. Where PBEsol's peak was estimated in the same way as HSE06's, as a test, it missed that functional's own by 1% at the median, but by over 10% in a few cases.", "doubts": ["Some of these results are doubtful; see the notes after them."], "peak_stress_GPa": {"r2SCAN": 62.5, "PBEsol": 59.0, "RPBE": 50.9, "HSE06": 66.5}, "agreement": "The methods span 15.6 GPa, or 26% of their mean size.", "strain_at_the_peak_percent": {"r2SCAN": 37.5, "PBEsol": 37.5, "RPBE": 35.0}, "how_the_path_ends": {"r2SCAN, PBEsol and RPBE": "The stress passes through a smooth peak."}, "earlier_instability": "In r²SCAN the path is already unstable at its first point, a strain of 1.0%, by a soft phonon at Γ. So the crystal wouldn't follow it.", "peak_stress_over_modulus_under_this_load_r2SCAN": 0.205, "unstrained_crystal": {"space_group": "Pm-3m (221)", "conventional_cell_to_which_the_indices_refer": {"r2SCAN": {"a_ang": 3.99}, "PBEsol": {"a_ang": 3.987}, "RPBE": {"a_ang": 4.055}}, "modulus_under_this_load_from_the_elastic_constants_r2SCAN_GPa": 304, "the_same_from_a_parabola_through_the_path's_first_three_points_r2SCAN_GPa": 304, "structure_r2SCAN": {"cell_ang": [[0.0, 2.822, 2.822], [0.0, -2.822, 2.822], [3.99, 0.0, 0.0]], "atoms_ang": ["K 0.000 0.000 0.000", "Ta 1.995 0.000 2.822", "O 0.000 0.000 2.822", "O 1.995 -1.411 1.411", "O 1.995 1.411 1.411"]}}, "path_r2SCAN": {"columns": ["strain_percent", "stress_GPa", "energy_meV_per_atom", "volume_change_percent", "strain_along_x_percent", "strain_along_y_percent", "the_K–O_bond_that_stretches_most_ang", "gap_eV"], "rows": ["0.0 | 0.0 | 0.0 | 0.0 | 0.0 | 0.0 | 2.822 | 2.62", "1.0 | 3.01 | 1.2 | 0.5 | -0.1 | -0.4 | 2.85 | 2.58", "2.5 | 7.42 | 7.3 | 1.2 | -0.3 | -1.0 | 2.892 | 2.5", "5.0 | 14.5 | 28.7 | 2.5 | -0.5 | -1.9 | 2.963 | 2.36", "7.5 | 21.2 | 63.1 | 3.9 | -0.8 | -2.7 | 3.033 | 2.18", "10.0 | 27.5 | 109.6 | 5.3 | -1.0 | -3.3 | 3.104 | 1.99", "12.5 | 33.4 | 167.3 | 6.9 | -1.2 | -3.8 | 3.174 | 1.79", "15.0 | 38.8 | 235.2 | 8.5 | -1.5 | -4.3 | 3.245 | 1.55", "17.5 | 43.7 | 312.3 | 10.3 | -1.7 | -4.6 | 3.315 | 1.31", "20.0 | 48.1 | 397.6 | 12.1 | -1.9 | -4.8 | 3.386 | 1.06", "22.5 | 51.8 | 490.1 | 14.1 | -2.1 | -4.9 | 3.457 | 0.83", "25.0 | 55.0 | 588.7 | 16.2 | -2.3 | -4.9 | 3.527 | 0.6", "27.5 | 57.7 | 692.5 | 18.3 | -2.4 | -4.9 | 3.598 | 0.38", "30.0 | 59.7 | 800.6 | 20.6 | -2.6 | -4.8 | 3.668 | 0.17", "32.5 | 61.1 | 911.7 | 22.9 | -2.7 | -4.7 | 3.739 | 0.0", "35.0 | 62.1 | 1025.1 | 25.2 | -2.8 | -4.6 | 3.809 | 0.0", "37.5 | 62.5 | 1139.7 | 27.4 | -2.9 | -4.6 | 3.88 | 0.0", "40.0 | 62.0 | 1254.1 | 29.8 | -2.9 | -4.5 | 3.95 | 0.0", "42.5 | 61.5 | 1367.6 | 31.8 | -3.0 | -4.6 | 4.021 | 0.0", "45.0 | 60.7 | 1479.4 | 33.8 | -3.0 | -4.8 | 4.091 | 0.0"]}, "tests_of_stability_r2SCAN": {"columns": ["strain_percent", "lowest_phonon"], "rows": ["1.0 | 1.73i THz at Γ", "2.5 | 3.48i THz at Γ", "5.0 | 5.46i THz at Γ", "7.5 | 7.08i THz at Γ", "12.5 | 10.58i THz at Γ", "20.0 | 14.78i THz at Γ", "32.5 | 19.52i THz at Γ"]}, "path_PBEsol_strain_percent_and_stress_GPa": "0.0 -0.02; 1.0 2.82; 2.5 6.96; 5.0 13.6; 7.5 20.0; 10.0 26.1; 12.5 31.7; 15.0 36.9; 17.5 41.7; 20.0 45.9; 22.5 49.5; 25.0 52.6; 27.5 55.0; 30.0 56.9; 32.5 58.2; 35.0 58.9; 37.5 59.0; 40.0 58.7; 42.5 58.4; 45.0 57.6", "path_RPBE_strain_percent_and_stress_GPa": "0.0 -0.01; 1.0 2.64; 2.5 6.51; 5.0 12.7; 7.5 18.4; 10.0 23.8; 12.5 28.8; 15.0 33.3; 17.5 37.3; 20.0 40.8; 22.5 43.7; 25.0 46.2; 27.5 48.1; 30.0 49.4; 32.5 50.4; 35.0 50.9; 37.5 50.8; 40.0 50.3; 42.5 49.7", "at_the_highest_stress_r2SCAN": {"space_group": "Cmmm (65)", "stresses_xx_yy_zz_yz_xz_xy_GPa_tension_positive": [0.02, -0.06, 62.5, 0.0, 0.0, 0.0], "bonds_in_the_cell_with_their_lengths_unstrained_and_here_ang": ["2 K–O: 2.82 to 3.88", "4 Ta–O: 2.00 to 2.36", "8 K–O: 2.82 to 3.05", "2 Ta–O: 2.00 to 1.94", "2 K–O: 2.82 to 2.69"], "structure": {"cell_ang": [[0.0, 2.692, 3.88], [0.0, -2.692, 3.88], [3.875, 0.0, 0.0]], "atoms_ang": ["K 0.000 0.000 0.000", "Ta 1.938 0.000 3.880", "O 0.000 0.000 3.880", "O 1.938 -1.346 1.940", "O 1.938 1.346 1.940"]}}, "gaps_there_on_HSE06's_mesh_eV": {"HSE06": 0.17, "r2SCAN": 0.0}, "notes_on_the_results": {"doubts": ["At the highest stress, r²SCAN has a state with moments of up to 0.15 μB that is 0.4 meV an atom lower. On the same structure its stress is about 61.3 GPa, against 62.5 without spin."]}, "run_times": ["r²SCAN relaxation of the crystal, in VASP (5 atoms): 130 s on 16 vCPUs (Intel Xeon).", "r²SCAN relaxations along the path, in VASP (5 atoms): 729 s on 16 vCPUs (Intel Xeon).", "r²SCAN single point at the peak, and a trial of moments, in VASP (5 atoms): 127 s on 16 vCPUs (AMD EPYC).", "HSE06 single point at the peak, in VASP (5 atoms): 553 s on 32 vCPUs (AMD EPYC).", "r²SCAN single point at the peak, in VASP (5 atoms): 26 s on 16 vCPUs (Intel Xeon).", "r²SCAN phonons and stiffness of the unstrained crystal, in VASP (20 atoms): 231 s on 32 vCPUs (AMD EPYC).", "r²SCAN phonons and stiffness of the strained crystal, in VASP, 7 runs (20 atoms): 346 to 752 s each on 32 vCPUs (AMD EPYC, Intel Xeon).", "PBEsol relaxation of the crystal, in VASP (5 atoms): 24 s on 16 vCPUs (AMD EPYC).", "PBEsol relaxations along the path, in VASP (5 atoms): 497 s on 16 vCPUs (Intel Xeon).", "RPBE relaxation of the crystal, in VASP (5 atoms): 27 s on 16 vCPUs (Intel Xeon).", "RPBE relaxations along the path, in VASP (5 atoms): 323 s on 16 vCPUs (AMD EPYC)."]}